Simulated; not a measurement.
{"formula": "CsCePo2", "space_group": "R-3m", "property": "magnetic ordering temperature, exchange couplings and magnons", "method": {"name": "r²SCAN linear response, with a classical Monte Carlo", "program": "The DFT code and UppASD 6.0.2", "known_error": "Our tests had too few crystals with such spins to give its error."}, "notes": ["These values belong to the calculated collinear order, which may well not be the real one, and another order would have others.", "The spins are turned slightly, with all the electrons free to relax, and the energy is mapped on E = −Σ J e·e over pairs of unit vectors, so a positive J favours parallel spins.", "The response is on a k-mesh of 64 points, with 92 empty bands and a smearing of 0.05 eV.", "The Curie–Weiss temperature is much rougher than an ordering temperature, and can have the wrong sign where couplings compete.", "With the same couplings, quantum spins S would have mean-field and Curie–Weiss temperatures (S + 1)/S times as large as these classical ones.", "The remaining notes are on the crystal's structure and ground state.", "One compound that might be among its lowest competing phases, Cs₃Ce₁₁Po₁₈ (structure by analogy, space group C2/m, with 32 atoms in its primitive cell), went uncalculated, so the energy above the hull may be too low.", "Nearly all the compounds of Po from which the hull is built are copies of like elements' compounds, so a missing competing phase is likelier than usual.", "r²SCAN leaves the 4f electron of trivalent Ce at the Fermi level, which can make an insulator a metal. A partly filled 4f shell has several states in r²SCAN, and a calculation can end in one that is up to 0.1 eV per atom above the lowest.", "The ground state leaves out spin–orbit coupling, which may narrow or close its gap.", "r²SCAN+rVV10 can choose the wrong magnetic order, or give one to a crystal that really has none."], "caution": "Some of these results are doubtful; see the notes after them.", "values": {"neel_temperature_K": null}, "structure": {"cell": {"a": 4.779, "c": 27.061}, "sites": [["Cs", "3a", 0, 0, 0], ["Ce", "3b", 0, 0, 0.5], ["Po", "6c", 0, 0, 0.2332]], "relaxed_in": "r²SCAN+rVV10", "starting_structure": "a guess, made by putting other elements into another crystal's structure, with its cell estimated from like compounds, by learned potentials and a fit to DFT's volumes"}, "ground_state": {"method": "r²SCAN+rVV10", "program": "dft", "energy_above_hull_meV_per_atom": 0, "magnetic_order": "antiferromagnetic", "kind_of_order_is_decided_in_this_method": false}, "notes_on_the_results": {"notes": ["Because of the f moments of Ce, none of the figures below is given as a value.", "In this calculation it is an insulator. Its spins are Ce 1.01 μB, with what they induce around them. Spin–orbit coupling is left out, and the functional describes the f moments of Ce badly, so what follows may be far from the truth.", "The chief couplings in meV, each with the first atom's number of such neighbours and how their spins lie: Ce–Ce −0.37 (6 at 4.78 Å, 67% opposed), −0.05 (6 at 9.56 Å, parallel).", "All of one atom's couplings add up to: Ce +0.54 meV. In such a sum each counts as positive where it favours this order. The model fades them out between 7 and 14 Å, and each sum is of the faded ones, though the chief couplings are given whole. Pairs that the crystal's symmetry relates have different couplings in this order, which no Heisenberg model on a rigid lattice would give. The couplings are therefore averaged, and then add up to: Ce +0.51 meV. In the model, parallel spins lie 1.4 meV per spin above this order, with the structure held.", "Cooled in UppASD, the model ends in a spiral or canted state, 0.37 meV per spin below this order. That gain is 59.2% of the cooled state's energy. In that state the Ce–Ce pairs at 4.78 Å that are parallel in this order have a mean cosine of −0.50, and the Ce–Ce pairs at 4.78 Å that are opposed in this order have a mean cosine of −0.50. That is for the averaged couplings. With those that were calculated, a small turn lowers this order's energy markedly, so a canted state or another order may lie lower.", "In a classical Monte Carlo (UppASD) the cooled state orders at 1.8 K, against 4.8 K in mean field. That state isn't the collinear order that was calculated. Couplings from small turns may not hold so far from the calculated order, so they suggest only that turning some spins would lower it. In one direction its order has next to no stiffness, since its layers or chains are hardly coupled or since couplings cancel, and a lone layer or chain of such spins never quite orders. So the Monte Carlo's figure is only an estimate: the temperature at which the order spreads across the finite sample that was simulated, or across one of its layers. Whether and where the real crystal orders would depend on its anisotropy and on quantum fluctuations, which are left out. The Curie–Weiss temperature is −9.2 K for these classical spins.", "In our tests this response put near neighbours' couplings up to about 4 meV too far in favour of the order that it started from. With couplings as weak as these, that can decide whether the order is stable, and raise its temperature and its magnons' energies and speeds.", "The remaining notes are on the crystal's structure and ground state.", "The magnetic order is undecided, since the states that were compared may fill their orbitals differently.", "Beside the open 4f shell of trivalent Ce, the gap in r²SCAN+rVV10 usually opens at the 4f levels, and one of this size was typically a third of HSE06's in our tests."]}, "run_times": {"this_property": ["r²SCAN single point (8 atoms, 48 k-points, spin-polarised, light settings): 6.1 min on 4 vCPUs (Intel Xeon).", "r²SCAN single point with exchange couplings (8 atoms, 64 k-points, spin-polarised): 5.0 min on 32 vCPUs (Intel Xeon).", "UppASD, classical Heisenberg Monte Carlo temperature scan with the model's ground state (2 spins and 66 couplings per cell, supercells of some thousands of spins): 56 s on 16 vCPUs (AMD EPYC).", "Together these used 3.3 vCPU-hours."]}}